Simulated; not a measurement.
{"reaction": "Rh(EtCp)(CO)2 + CH3OH → Rh(CH3O)(CO)2 + EtCpH", "what": "Protolysis in the gas: the CH3O of CH3OH takes the place of EtCp on Rh, and that leaves with its H.", "abbreviations": {"EtCpH": "1-ethylcyclopentadiene, C7H10", "EtCp": "ethylcyclopentadienyl, C7H9"}, "about": "One reaction of two uncharged molecules in the gas. The first is a precursor for atomic layer or chemical vapour deposition, a fragment of one or the product of its earlier exchanges, and the other a co-reactant, etchant, by-product or radical that it may meet. Such reactions run where doses overlap, and are only analogues of those on a surface. The reaction was listed by rule, so the same pair may react faster in another way, and its molecules may never have been made. Each is taken as a monomer, though some, such as BH3 and many of Al's, dimerise. Formulas show which atoms are joined, and no multiple bonds.", "method": {"program": "PySCF 2.15.1, in Gaussian basis sets with density fitting. Elements beyond Kr have scalar-relativistic core potentials, and lighter ones no relativity.", "search": "The learned potential OrbMol-v2 searched each molecule's shapes, conformers and spins. It sought the path from random guesses with the bonds half made, and by drawing the free molecules together, and followed each saddle down on both sides. Isomers of one complex are taken to interconvert freely.", "structures": "The lowest few forms of each molecule and the lowest path's saddles were relaxed in ωB97X-D3(BJ), in def2-TZVP with def2-SVP on C and H. So were that path's intermediates, and the reactants' complex and the deepest one where the potential binds them by over 34 kJ/mol, in one whole spin. That functional also gave the harmonic vibrations (by finite differences), the dipoles, the Mayer bond orders and the Hirshfeld charges, whose free atoms are spherical, spin-restricted Hartree–Fock ones.", "energies": "Single points on those structures in def2-TZVPD, with no counterpoise correction. ωB97M-V is the main method, and each molecule has the spin that is lowest in it. Open shells are unrestricted, and so is a singlet saddle, pair's complex or molecule with a partly filled d shell, where ωB97X-D3(BJ) finds that lower. Those states were tested for stability only in that functional, from which the others start. The d⁰ molecules of Cr, Ru and Os were tested too, unless a doubt says otherwise, but are taken as open shells only where all four functionals prefer that by 8 kJ/mol or more, since exact exchange favours it. Other singlet molecules are restricted and untested. r²SCAN has no exact exchange, and usually puts barriers too low. Spin–orbit coupling is left out, but for the levels of free O, OH and halogen atoms, which are from separate first-order PBE0 runs in our DFT code.", "thermal_terms": "Ideal gases at 1 bar, of rigid rotors with unscaled harmonic vibrations, each in one conformer. The entropy of modes under about 100 cm⁻¹ is damped by Grimme's formula. All the methods share these terms.", "rates": "Transition-state theory from the free reactants over each saddle, with Eckart's tunnelling. That is in series with their meeting, as hard spheres 5 Å across, and with the products' parting, by detailed balance with such a meeting (or for a single product, with its falling apart at kT/h). They're forward rates, in the limit of high pressure, with any complex in a steady state. An error of 10 kJ/mol changes one eightfold at 300 °C. The shared entropies' error can be tenfold too, and isn't in the spread."}, "known_errors": ["Against measurements on small molecules, ωB97M-V missed three of our five marks. Its reaction enthalpies are off by 7 kJ/mol on average (8%) in 27 cases with no transition metal, which passed, and by 20 (24%) in 14 with one, which missed. Its 16 rates of abstraction are off threefold on average, which passed. Its 12 other rates are off twentyfold, and their changes between like cases by 106%, which missed. The worst are its only two of transition metals: Ti(NMe2)4 with NH3 is ten million times too slow, for no known reason, and Fe(CO)4 with H2, which changes spin, 20,000 times too fast. Its 20 activation energies are off by 7 kJ/mol (42%), which missed. In that order CCSD(T), which lacks that Ti case, is off by 6%, 16%, elevenfold, eightfold and 21%. Four more cases have no calculated rate. Nearly all the rates are of silanes and germanes, and none is of Mo, W, Ru, Rh or Ir, nor of an exchange between centres, a silylation, an addition to an oxo or a transfer of O.", "In 47 random cases with a rate, most of them small, a separate search from other random starts gave one over ten times higher in 1 (2%), by 300,000 times, and over ten times lower in 2.", "DFT refines only the potential's lowest saddle for a stage, unless that fails. "], "molecules": {"Rh(EtCp)(CO)2": {"spin": "singlet", "reacting_bonds": ["Rh–C 2.22 Å, order 0.40; summed over that group's 5 donor atoms, 1.67"], "charges_e": ["Rh +0.21"], "dipole_D": 2.66, "symmetry_number": 1}, "CH3OH": {"spin": "singlet", "reacting_bonds": ["H–O 0.96 Å, order 0.98"], "dipole_D": 1.78, "symmetry_number": 1}, "Rh(CH3O)(CO)2": {"search": "This form is from a further search, which started from a like molecule's form. It's 20 kJ/mol under the first search's in ωB97M-V, from which the path was sought.", "spin": "singlet", "reacting_bonds": ["Rh–O 1.98 Å, order 0.59"], "charges_e": ["Rh +0.22"], "dipole_D": 2.17, "symmetry_number": 1}, "EtCpH": {"spin": "singlet", "reacting_bonds": ["H–C 1.11 Å, order 0.92"], "dipole_D": 0.76, "symmetry_number": 1}}, "reaction_enthalpy_at_298_K_kJ_mol": {"ωB97M-V": 157.2, "PW6B95-D3(BJ)": 158.0, "PBE0-D3(BJ)": 156.5, "r²SCAN-D4": 146.4, "range": "11.6 kJ/mol, 8% of their mean size", "signs": "agree"}, "of_which_zero_point_kJ_mol": -5.0, "reaction_entropy_at_298_K_J_mol_K": 11.6, "ωB97M-V_reaction_free_energy_at_1_bar_kJ_mol": {"100 °C": 152.4, "200 °C": 150.7, "300 °C": 149.0, "400 °C": 147.2}, "paths": [{"whole_spin": "singlet", "tries": 288, "path": "The lowest found. A lower one may exist.", "stages": [{"saddle_between": "the reactants' complex and the products' complex, by descents on the potential, whose saddle is like this one", "imaginary_mode_cm-1": "845i", "enthalpy_over_the_free_reactants_at_298_K_kJ_mol": {"ωB97M-V": 102.2, "PW6B95-D3(BJ)": 105.9, "PBE0-D3(BJ)": 90.8, "r²SCAN-D4": 72.8, "range": "33.1 kJ/mol, 36% of their mean size", "signs": "agree"}, "of_which_zero_point_kJ_mol": -7.9, "entropy_at_298_K_J_mol_K": -171.3, "parting": ["Rh–C 2.37 Å, order 0.31; summed over that group's 5 donor atoms, 0.65", "H–O 1.37 Å, order 0.27"], "forming": ["Rh–O 2.03 Å, order 0.47", "H–C 1.27 Å, order 0.61"], "charge_on_the_first_reactants_atoms_e": 0.12, "structure_Å": "Rh 0.00 0.00 0.00; C -1.91 -0.16 -5.06; H -1.93 -0.61 -6.06; H -2.66 0.64 -5.03; H -2.22 -0.94 -4.34; C -0.52 0.37 -4.72; H 0.22 -0.44 -4.80; H -0.22 1.12 -5.48; C -0.40 1.00 -3.36; C -1.39 1.20 -2.43; H -2.44 0.93 -2.54; C -0.81 1.84 -1.26; H -1.39 2.37 -0.50; C 0.56 2.01 -1.49; H 1.25 2.57 -0.85; C 0.88 1.40 -2.76; H 1.74 1.74 -3.36; C -0.95 0.80 1.37; O -1.54 1.30 2.21; C 0.31 -1.52 1.04; O 0.51 -2.45 1.66; C 0.68 -2.02 -2.10; H -0.32 -1.92 -2.56; H 0.64 -2.86 -1.38; H 1.39 -2.31 -2.89; O 1.11 -0.83 -1.48; H 1.17 0.25 -2.31"}], "lowest_complexes_found": [{"what": "the products' complex", "enthalpy_over_the_free_reactants_at_298_K_kJ_mol": {"ωB97M-V": 71.4, "PW6B95-D3(BJ)": 77.1, "PBE0-D3(BJ)": 71.5, "r²SCAN-D4": 51.8, "range": "25.3 kJ/mol, 37% of their mean size", "signs": "agree"}, "entropy_at_298_K_J_mol_K": -160.9, "parting": ["Rh–C 2.32 Å, order 0.34; summed over that group's 5 donor atoms, 0.71", "H–O 4.60 Å, order 0.00"], "forming": ["Rh–O 1.96 Å, order 0.60", "H–C 1.10 Å, order 0.91"], "charge_on_the_first_reactants_atoms_e": 0.28}]}], "rates": {"°C": [100, 200, 300, 400], "log10_rate_constant_cm3_per_molecule_and_s": {"ωB97M-V": [-30.9, -26.7, -24.5, -23.0], "PW6B95-D3(BJ)": [-31.1, -27.1, -24.8, -23.3], "PBE0-D3(BJ)": [-30.8, -26.1, -23.6, -22.1], "r²SCAN-D4": [-29.4, -25.0, -22.3, -20.8], "range": [1.7, 2.1, 2.5, 2.5]}, "ωB97M-V_log10_chance_per_collision": [-21.5, -17.4, -15.2, -13.8], "ωB97M-V_limited_at_300_°C_by": "a saddle", "ωB97M-V_tunnelling_factor_at_the_highest_saddle": [1.0, 1.0, 1.0, 1.0]}, "run_times": ["search over shapes, conformers and spins, with the learned potential OrbMol-v2, 4 runs (6 to 21 atoms): 12 to 160 s each on 4 vCPUs (AMD EPYC, Intel Xeon).", "ωB97X-D3(BJ) relaxations and vibrations, and single points in four functionals, in PySCF, 2 runs (10 to 21 atoms): 391 to 4,668 s each on 8 vCPUs (AMD EPYC).", "ωB97X-D3(BJ) relaxations and vibrations, and single points in four functionals, in PySCF, 2 runs (6 to 17 atoms): 31 to 633 s each on 4 vCPUs (AMD EPYC).", "search for a reaction's path, with the learned potential OrbMol-v2, 3 runs (27 atoms): 1,261 to 2,086 s each on 16 vCPUs (AMD EPYC).", "ωB97X-D3(BJ) saddle search and vibrations, and single points in four functionals, in PySCF (27 atoms): 2,831 s on 16 vCPUs (AMD EPYC).", "ωB97X-D3(BJ) relaxation of a complex, its vibrations, and single points in four functionals, in PySCF (27 atoms): 4,097 s on 16 vCPUs (AMD EPYC).", "ωB97X-D3(BJ) relaxations and vibrations, and single points in four functionals, in PySCF (10 atoms): 296 s on 16 vCPUs (AMD EPYC)."]}